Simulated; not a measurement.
{"film": "amorphous In–Ga oxide (In:Ga = 1:1)", "defect": "an oxygen vacancy", "series": "Oxygen vacancies in amorphous In–Ga oxide (In:Ga = 1:1), from site to site", "method": "Plane-wave PAW DFT in our DFT code, at the one k-point (¼, ¼, ¼) and at the film's own fixed lattice. r²SCAN found the structures, with the middle of a smooth cutoff at 330 eV in the searches and then at 540 eV. HSE06, DD-PBE0 and HISS are single points at those structures, at 510 eV. DD-PBE0 has 1/ε∞ = 0.275 of exact exchange, by the film's calculated ε∞, and HISS is a double range-separated hybrid. An even number of electrons was relaxed without spin, and then tested for a lower magnetic state in r²SCAN, but in the hybrids only at saddles with a narrow gap. \"HSE06, relaxed\" is no single point, but has each structure converged again in HSE06. At each charge DFT relaxed starting structures about the site, and for a full shell that stayed there a learned potential proposed more. The lowest form at the site was taken, which needn't be the lowest in the cell. Where hops were searched, it then settled, step by step, into any lower minimum that it reaches with its electrons kept, either over less than 0.2 eV or, if that minimum is no hop away, by a way no higher than its lowest hop. Values are for the settled form unless they say otherwise. A vacancy lies at that O site of the perfect film which is left over when all O are matched to those by the least movement, so it can move while trapped electrons stay on some of the same metals. An ionised one often settles at another site, and its main level then includes that move. Annealing, which wasn't done, would let an ionised one find lower sites and the glass close up further about it, and so raise its levels. A hop moves an O or H by over 1.5 Å to another site, or changes what an H is bonded to. It keeps any trapped electrons at every minimum and saddle on its way, and in r²SCAN has a barrier back of at least 0.15 eV. Its barrier is r²SCAN's highest saddle over the start, with no zero-point energy or correction for images. Where it has several, those within 0.1 eV of that one were tested too, and some lower ones, as where its prefactor is large. Its rate adds the waiting time over any of them that lengthens the wait by a quarter or more in some method. An untested one may still be the slowest. A rate is along that one way, and counts no time in any minimum but the start. A hop's end may fall further. A single hop may be undone, so these aren't the activation energies of diffusion. Climbing-image nudged elastic bands (NEBs) ran towards the likeliest neighbouring minima. A saddle was sought at each hump, and any that converged was relaxed down both sides, until saddles, or NEBs with no hump, joined the two ends, or a few rounds had run. The lowest hops found are given, with each sort of end in turn. Rates are from harmonic transition-state theory with quantum modes and no thermal expansion, times Skodje and Truhlar's tunnelling factor for a parabolic barrier. A prefactor is one saddle's rate divided by exp(−barrier/kT), so it includes the zero-point energy, which the barrier leaves out. Every method's rate has r²SCAN's prefactor, in which any other mode within 15 cm⁻¹ of zero counts as 15. The modes are the whole cell's, at the lower cutoff. Structures and charges are r²SCAN's. In, Ga and Zn count as bonded to O within 2.65, 2.35 and 2.5 Å, and to H within 2.45, 2.2 and 2.25. A bond to O is broken or made if it passes that by 0.15 Å on both sides. Coordinates are in Å from the O, the vacant site, the H or the middle of two H.", "film's_making": "The film is modelled by 8 cubic, periodic and stoichiometric cells of 180 atoms, with no surface and no hydrogen of their own. A learned potential cooled each from a melt, at 10 K/ps from 1,900 to 700 K, at no pressure. r²SCAN relaxed the cells to zero pressure, though a cube keeps a shear stress of about 1 GPa, and aged them: it put a vacancy (neutral, and +2) or a proton at each O, or a hydride beside each metal atom, relaxed, undid that and relaxed again, and kept any form that was over 0.04 eV lower with no O–O or metal–metal bond. A wider search can still find lower ones. A sputtered or ALD film isn't made so, and its structure may differ.", "known_errors": "At 34 sites r²SCAN's search was repeated with twice the effort and another seed. Of their 50 lowest barriers, 37 stayed within 0.05 eV. The rest moved by a median of 24%, and three several-fold, mostly as the defect began in another form. At the full cutoff and with opposite finite differences, 12 hops' r²SCAN prefactors moved by 0.08 of a decade (root mean square; 20%), but the harmonic approximation itself wasn't tested. Converged again in cells eight times as large, in r²SCAN at the lower cutoff, 61 barriers moved by 0.10 eV (root mean square; 12% of their mean), and most where the defect rearranges the film widely. Nine more had saddles whose filled level lay over r²SCAN's conduction edge or within 0.3 eV of it, and at least four of those ionised. Even with their electrons kept at the defect, the nine fell by 25% on average (17% in HSE06 at those structures), and two by over 75%. At the same structures, 31 r²SCAN barriers differed in VASP by 0.05 eV (root mean square; 6%). Against the RPA at the same structures, 36 barriers of defects with H were on average 12% lower in r²SCAN, and 7 to 8% in HSE06 and DD-PBE0, while HISS's scattered by 12%. For 24 of bare vacancies, the root mean square difference was 5% in HSE06 and DD-PBE0, 10% in r²SCAN and 14% in HISS. ", "lab_check": "We found no measured barrier or rate that is known to be this defect's, so these values are unchecked. Models of films' anneals and transistors' drift that were built on like calculations have missed their tests against measurements.", "cell": {"atoms": "In36 Ga36 O108", "side_Å": 13.23, "film's_density_g/cm³": 6.02}, "site": "cell 6, site 79 (In3Ga), an O that was chosen at random, apart from its cell's others", "charges": [{"charge": "+2", "start": {"vacant_O_site_in_the_perfect_film": {"its_metals_(and_how_many_O_each_has)": "Ga at 2.02 Å (5 O), In at 2.09 Å (5 O), In at 2.17 Å (5 O), In at 2.33 Å (5 O)", "Bader_charge_e": -1.29, "electron's_potential_energy_over_the_mean_at_O_eV": -0.69}}, "search": "12 relaxations at neighbouring places, 23 NEBs and 28 saddles", "hops": [{"hop": "the vacancy moves", "saddles_on_the_way": 1, "film's_change": {"furthest_move": "O by 2.20 Å", "move_over_0.5_Å": "5 O and 1 Ga", "bonds_broken": "2 In–O and 3 Ga–O", "bonds_made": "3 In–O and 1 Ga–O"}, "saddle": {"its_unstable_mode_moves_most": "O", "moving_O's_metals": "Ga at 1.85 Å (4 O), In at 2.07 Å (5 O), In at 2.52 Å (6 O)", "atoms_within_3.5_Å_of_the_moving_O_xyz": "O 0.00 0.00 0.00; Ga 0.75 0.12 1.69; In 1.11 0.17 -1.73; In -2.28 0.10 1.06; O -0.82 0.17 2.60; Ga -0.14 -2.71 -0.99; O -0.17 -1.60 -2.41; O 2.09 -1.12 1.91; O -1.81 2.25 1.10; O -3.00 0.28 -0.93; In -1.81 -0.09 -2.63; O 2.81 -0.82 -1.28; O -0.15 1.11 -3.02; O 1.42 1.71 2.40", "imaginary_wavenumber_cm⁻¹": 79}, "end": {"metals_about_the_emptied_site": "In2Ga2"}, "end_over_the_start_eV": {"r²SCAN": -1.29, "HSE06": -1.35, "DD-PBE0": -1.38, "HISS": -1.61, "HSE06, relaxed": -1.35}, "barrier_eV": {"r²SCAN": 0.3, "HSE06": 0.26, "DD-PBE0": 0.25, "HISS": 0.18, "HSE06, relaxed": 0.26}, "barrier's_range_across_methods": {"eV": 0.13, "percent_of_their_mean": 50}, "repeats": [{"method": "Exact exchange with RPA correlation in our DFT code, on r²SCAN's orbitals, with a screening cutoff of 200 eV and at the same k-point and structures. The program warns of so coarse a mesh, but in one InGaZnO₄ cell a 2×2×2 one moved a level and two barriers by under 0.01 eV (about 1% of a barrier).", "barrier_eV": 0.28}], "zero-point_change_eV": 0.01, "rates": {"100 °C": {"prefactor_THz": 8.2, "log10_of_the_rate_per_second": {"r²SCAN": 8.8, "HSE06": 9.3, "DD-PBE0": 9.5, "HISS": 10.5, "HSE06, relaxed": 9.5}, "range_in_decades": 1.7}, "250 °C": {"prefactor_THz": 9.3, "log10_of_the_rate_per_second": {"r²SCAN": 10.0, "HSE06": 10.4, "DD-PBE0": 10.5, "HISS": 11.3, "HSE06, relaxed": 10.5}, "range_in_decades": 1.2}, "400 °C": {"prefactor_THz": 9.9, "log10_of_the_rate_per_second": {"r²SCAN": 10.7, "HSE06": 11.0, "DD-PBE0": 11.1, "HISS": 11.7, "HSE06, relaxed": 11.1}, "range_in_decades": 0.9}}}, {"hop": "the vacancy moves", "saddles_on_the_way": 1, "film's_change": {"furthest_move": "O by 1.76 Å", "move_over_0.5_Å": "1 O and 2 In", "bonds_broken": "2 In–O", "bonds_made": "1 In–O"}, "saddle": {"its_unstable_mode_moves_most": "O", "moving_O's_metals": "Ga at 1.80 Å (4 O), In at 1.95 Å (4 O)", "atoms_within_3.5_Å_of_the_moving_O_xyz": "O 0.00 0.00 0.00; Ga -0.40 -1.75 -0.03; In 1.38 1.30 -0.45; O -1.93 -1.64 0.95; O 0.99 -2.89 0.37; O -1.07 -2.35 -1.69; O -3.07 0.47 -0.52; In -0.39 0.24 3.15; O 0.46 3.16 -0.45; O 2.92 1.65 0.82; In -2.26 1.69 -2.00; O -1.92 1.39 2.52", "imaginary_wavenumber_cm⁻¹": 127}, "end": {"metals_about_the_emptied_site": "In2Ga"}, "end_over_the_start_eV": {"r²SCAN": -0.79, "HSE06": -0.8, "DD-PBE0": -0.81, "HISS": -0.86, "HSE06, relaxed": -0.81}, "barrier_eV": {"r²SCAN": 0.32, "HSE06": 0.3, "DD-PBE0": 0.3, "HISS": 0.3, "HSE06, relaxed": 0.29}, "barrier's_range_across_methods": {"eV": 0.03, "percent_of_their_mean": 9}, "zero-point_change_eV": 0.01, "rates": {"100 °C": {"prefactor_THz": 2.7, "log10_of_the_rate_per_second": {"r²SCAN": 8.1, "HSE06": 8.3, "DD-PBE0": 8.4, "HISS": 8.4, "HSE06, relaxed": 8.5}, "range_in_decades": 0.4}, "250 °C": {"prefactor_THz": 2.9, "log10_of_the_rate_per_second": {"r²SCAN": 9.4, "HSE06": 9.5, "DD-PBE0": 9.6, "HISS": 9.6, "HSE06, relaxed": 9.6}, "range_in_decades": 0.3}, "400 °C": {"prefactor_THz": 3.0, "log10_of_the_rate_per_second": {"r²SCAN": 10.1, "HSE06": 10.2, "DD-PBE0": 10.2, "HISS": 10.3, "HSE06, relaxed": 10.3}, "range_in_decades": 0.2}}}, {"hop": "the vacancy moves", "saddles_on_the_way": 1, "film's_change": {"furthest_move": "O by 2.65 Å", "move_over_0.5_Å": "12 O, 3 In and 3 Ga", "bonds_broken": "8 In–O and 3 Ga–O", "bonds_made": "7 In–O and 2 Ga–O"}, "saddle": {"its_unstable_mode_moves_most": "O", "moving_O's_metals": "In at 2.08 Å (4 O), Ga at 2.11 Å (4 O), Ga at 2.16 Å (5 O), In at 2.62 Å (5 O)", "atoms_within_3.5_Å_of_the_moving_O_xyz": "O 0.00 0.00 0.00; In -0.70 1.17 -1.57; Ga -1.43 0.10 1.56; Ga 0.82 -1.97 0.31; O -0.82 -2.15 1.19; In 2.52 0.71 0.20; O 2.04 -0.92 1.41; O -1.89 1.90 1.32; O 0.21 -2.68 -1.41; O -0.42 0.69 3.05; O 1.79 2.61 -0.05; O -1.98 0.00 -2.69; O -1.21 3.08 -0.97", "imaginary_wavenumber_cm⁻¹": 104}, "end": {"metals_about_the_emptied_site": "In2Ga2"}, "end_over_the_start_eV": {"r²SCAN": -1.76, "HSE06": -1.78, "DD-PBE0": -1.81, "HISS": -1.97, "HSE06, relaxed": -1.79}, "barrier_eV": {"r²SCAN": 0.77, "HSE06": 0.9, "DD-PBE0": 0.92, "HISS": 1.01, "HSE06, relaxed": 0.91}, "barrier's_range_across_methods": {"eV": 0.24, "percent_of_their_mean": 26}, "zero-point_change_eV": -0.03, "rates": {"100 °C": {"prefactor_THz": 12.0, "log10_of_the_rate_per_second": {"r²SCAN": 2.7, "HSE06": 0.9, "DD-PBE0": 0.7, "HISS": -0.5, "HSE06, relaxed": 0.7}, "range_in_decades": 3.2}, "250 °C": {"prefactor_THz": 11.0, "log10_of_the_rate_per_second": {"r²SCAN": 5.6, "HSE06": 4.4, "DD-PBE0": 4.2, "HISS": 3.3, "HSE06, relaxed": 4.2}, "range_in_decades": 2.3}, "400 °C": {"prefactor_THz": 10.0, "log10_of_the_rate_per_second": {"r²SCAN": 7.2, "HSE06": 6.3, "DD-PBE0": 6.1, "HISS": 5.5, "HSE06, relaxed": 6.2}, "range_in_decades": 1.8}}}]}, {"charge": "0", "start": {"vacant_O_site_in_the_perfect_film": {"its_metals_(and_how_many_O_each_has)": "Ga at 2.02 Å (5 O), In at 2.09 Å (5 O), In at 2.17 Å (5 O), In at 2.33 Å (5 O)", "Bader_charge_e": -1.29, "electron's_potential_energy_over_the_mean_at_O_eV": -0.69}, "trapped_electrons": {"of_the_highest_filled_level": "In with 4 O has 23% (and gains 0.75 e), In with 4 O has 11% (and gains 0.30 e)", "closest_of_those_metals": "In–In at 3.00 Å, against 3.77 in the perfect film"}}, "search": "13 relaxations at neighbouring places, 17 NEBs and 16 saddles", "ionising": "It can give electrons to the conduction band. In r²SCAN the lowest such way found has its top 0.84 eV over the start. That is only an upper bound, and has no rate, since the band lies well over its true edge at this k-point. That way is lower than any hop that was found at this charge, so in r²SCAN it would probably ionise first.", "hops": [{"hop": "the vacancy moves", "saddles_on_the_way": 2, "at_the_highest": "a rearrangement on the way", "film's_change": {"furthest_move": "O by 2.27 Å", "move_over_0.5_Å": "2 O and 1 In", "bonds_broken": "3 In–O", "bonds_made": "2 In–O"}, "saddle": {"its_unstable_mode_moves_most": "O", "moving_O's_metals": "Ga at 1.84 Å (4 O), In at 1.99 Å (4 O), In at 2.14 Å (5 O)", "atoms_within_3.5_Å_of_the_moving_O_xyz": "O 0.00 0.00 0.00; Ga -0.80 -1.49 0.72; In 0.81 1.77 0.43; In -0.41 -0.41 -2.06; O -1.75 -2.00 -0.87; O 0.53 -2.63 1.17; O 1.01 -2.02 -2.03; O -2.22 -1.13 1.77; O 1.69 2.26 -1.46; In -2.55 1.93 -1.28", "imaginary_wavenumber_cm⁻¹": 101}, "end": {"trapped_electrons": {"of_the_highest_filled_level": "In with 3 O has 22% (and gains 0.62 e), In with 4 O has 19% (and gains 0.50 e)", "closest_of_those_metals": "In–In at 2.94 Å, against 3.77 in the perfect film"}, "metals_about_the_emptied_site": "In2Ga"}, "end_over_the_start_eV": {"r²SCAN": -0.08, "HSE06": -0.01, "DD-PBE0": 0.0, "HISS": 0.03, "HSE06, relaxed": -0.02}, "barrier_eV": {"r²SCAN": 0.91, "HSE06": 1.05, "DD-PBE0": 1.14, "HISS": 1.29, "HSE06, relaxed": 1.08}, "barrier's_range_across_methods": {"eV": 0.38, "percent_of_their_mean": 35}, "zero-point_change_eV": 0.0, "other_saddles_that_slow_it": [{"over_r²SCAN's_highest_eV": {"r²SCAN": -0.04, "HSE06": -0.25, "DD-PBE0": -0.35, "HISS": -0.56}, "imaginary_wavenumber_cm⁻¹": 112, "zero-point_change_eV": 0.04, "prefactor_THz": {"100 °C": 0.52, "250 °C": 0.65, "400 °C": 0.72}}], "rates": {"100 °C": {"prefactor_THz": 4.1, "log10_of_the_rate_per_second": {"DD-PBE0": -2.7}}, "250 °C": {"prefactor_THz": 4.3, "log10_of_the_rate_per_second": {"DD-PBE0": 1.7}}, "400 °C": {"prefactor_THz": 4.4, "log10_of_the_rate_per_second": {"DD-PBE0": 4.1}}}, "notes": ["At the saddle, in r²SCAN, HSE06, HISS and relaxed HSE06, the highest filled level lies over the conduction edge or within 0.3 eV of it, so in a larger cell the band may take its electrons.", "Its rates count the other saddle given too, while the barrier and the prefactor beside them are those of r²SCAN's highest alone. A height over it is from single points at both saddles, as the search left them, with spin tested only at a narrow gap."]}]}], "note_on_the_runs": "A run of rough relaxations has up to four, with the time of all and the steps of the longest.", "run_times": ["rough r²SCAN relaxations of a search, in our DFT code, 7 runs (179 atoms): 116 to 493 s each on 8 vCPUs (AMD EPYC).", "rough r²SCAN bands, with their saddles and descents, in our DFT code, 40 runs (179 atoms): 191 to 2,145 s each on 8 vCPUs (AMD EPYC, Intel Xeon).", "r²SCAN saddle search and single point, in our DFT code, 5 runs (179 atoms): 293 to 746 s each on 8 vCPUs (AMD EPYC, Intel Xeon).", "single points in HSE06, DD-PBE0, HISS, with the search for lower states, in our DFT code, 8 runs (179 atoms): 37 to 142 s each on one H200.", "HSE06 saddle search and single point, in our DFT code, 4 runs (179 atoms): 32 to 47 s each on one H200.", "r²SCAN relaxation and single point, in our DFT code, 4 runs (179 atoms): 282 to 363 s each on 8 vCPUs (AMD EPYC).", "HSE06 relaxation and single point, in our DFT code, 4 runs (179 atoms): 21 to 27 s each on one H200.", "the whole cell's rough r²SCAN force constants, by finite differences, in our DFT code, 6 runs (179 atoms): 178 to 199 s each on one H200.", "single point with r²SCAN, then the RPA, in our DFT code, 3 runs (179 atoms): 97 s each on one H200.", "the whole cell's rough r²SCAN force constants, by finite differences, in our DFT code (179 atoms): 232 s on one H100.", "single points in r²SCAN, HSE06, DD-PBE0, HISS, with the search for lower states, in our DFT code, 3 runs (179 atoms): 43 to 132 s each on one H100."]}